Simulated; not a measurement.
{"property": "nucleation of a metal on a surface: a small cluster, flat against heaped", "metal": "Mo", "atoms": 5, "substrate": "bare RuAl(110)", "series": ["Mo clusters on bare RuAl(110), by the number of atoms", "Clusters of 5 atoms on bare RuAl(110), by the metal", "Clusters of 5 Mo atoms, by the substrate"], "slab": "The slab was cut from the bulk crystal, with 4 atomic layers. The lowest 2 are held at the bulk's places. Its cell has 64 atoms. In r²SCAN+rVV10 this slab is slightly lower with weak magnetic moments, which may be an artefact of the functional.", "method": "Plane-wave PAW DFT, with a dipole correction, a 3×3 k-mesh and 0.15 eV of Gaussian smearing, from which the energies are extrapolated to none. PBEsol (cutoff 420 eV) chose the structures. r²SCAN+rVV10 (450 eV) and RPBE (420 eV) relaxed those again wherever they give a value, with no wider search. All are on r²SCAN+rVV10's lattice. In the DFT code each final energy had a search for lower electronic states with collinear spins, which doesn't try every magnetic order. There is no spin–orbit, zero-point or thermal term, and no vibrations were calculated. The free atom is in each method's lowest state, which needn't be the real atom's.", "search": "The learned potentials PET-MAD-S v1.6.0 and PET-OMat-S v1.0.0 (with D3) and a third one relaxed 470 random, grown and altered starts, and any that split or came within 4.3 Å of its periodic image was dropped. PBEsol at 420 eV on a 2×2 k-mesh shifted off Γ began to relax 20 of their low structures, and went on with 4, of which 2 had the full settings. A potential also chose some of the relaxations' steps, but every structure here ends on DFT's own forces (at most 0.06 eV/Å, or 0.08 in the other relaxed methods).", "definitions": "A cluster is heaped if an atom sits on top of others, or stands over 1.2 Å above one and clearly further from the slab, so an upright one counts. Any other is called flat, and can be tilted, puckered or even three-dimensional. Either may be a saddle. One under which a bond of the slab has parted counts apart, as reacted. Reactions, alloying and defects weren't searched for. But for their difference, the energies are of the lower of flat and heaped, and a positive binding is a gain.", "known_errors": "This method missed our own marks against measurements. In r²SCAN+rVV10, dimers' binding on metals had a median error of 47% (0.09 eV; always guessing the measured median gives 34%), too strong in 6 of 14, with the right sign in 10 of 11 changes over 0.1 eV. Lone atoms' binding, nearly all on metals, had a median error of 26% (0.53 eV; always guessing the measured median gives 15%), too strong in 21 of 26, with the right sign in 48 of 62 changes over 0.1 eV. Whether the flat cluster of six is the lower gave the observed wetting in 50 of 59 pairs, and wrongly said 'wets' in 9 and 'does not wet' in 0, while guessing that metals alone are wetted gets 50. No nitride, silica or passivated face was among these. A search of twice the effort from another seed, on 25 random pairs of this sort, ended over 0.1 eV lower for 8 of 129 structures and as much higher for 1 (by at most 1.2 eV, or 11% of that one's binding against free atoms). It found 6 forms that the first hadn't, and missed 3. With a denser mesh (and a metal one layer thicker) or a wider sheet, the binding per atom of 12 clusters of four against free atoms moved by at most 0.09 eV (2%). Heaped less flat moved by at most 0.11 eV (10% of its mean size), but for one case whose new search missed the lowest heap, by 2.0 eV.", "doubts": ["Some of these results are doubtful; see the notes after them."], "energies_eV": {"heaped less flat, for the whole cluster (positive if flat is lower)": {"PBEsol": 0.43, "r²SCAN+rVV10": 0.6, "RPBE": 0.46}, "binding per atom, against lone adatoms": {"PBEsol": 0.36, "r²SCAN+rVV10": 0.39, "RPBE": 0.44}, "binding of the last atom, against a lone adatom": {"PBEsol": 0.81, "r²SCAN+rVV10": 0.68, "RPBE": 0.73}, "energy per atom over the bulk metal": {"PBEsol": 1.07, "r²SCAN+rVV10": 1.07, "RPBE": 0.97}, "binding per atom, against free atoms": {"PBEsol": 6.05, "r²SCAN+rVV10": 4.91, "RPBE": 4.68}, "binding against two clusters, of 3 and 2 atoms": {"PBEsol": 1.28, "r²SCAN+rVV10": 1.16, "RPBE": 1.23}}, "agreement_on_the_sign": {"heaped less flat, for the whole cluster (positive if flat is lower)": "all 3 methods agree", "binding per atom, against lone adatoms": "all 3 methods agree"}, "structures_in_PBEsol": {"surface_cell_ang": [[11.91, 0.0], [-5.95, 8.42]], "flat": {"shape": "planar", "raised_atoms": 0, "distances_between_neighbours_ang": [2.28, 2.28, 2.38, 2.38, 2.99, 2.99, 3.16], "each_atom's_nearest_in_the_slab_ang": ["Al 2.61, Al 2.68, Ru 2.72, Ru 2.94", "Al 2.60, Al 2.68, Ru 2.72, Ru 2.94", "Ru 2.63, Ru 2.63, Al 2.85", "Ru 2.43, Ru 2.45, Al 2.70", "Ru 2.43, Ru 2.45, Al 2.70"], "heights_over_the_clean_slab's_highest_atom_but_H_ang": [2.0, 2.0, 2.15, 1.94, 1.94], "largest_move_of_a_slab_atom_but_H_ang": 0.19, "bader_charge_e": -0.08, "atoms'_Hirshfeld_moments_muB": [0.0, 0.0, 0.0, 0.0, 0.0], "moment_of_the_cell_muB": 0.0, "work_function_eV": 3.81, "binding_within_the_cluster_lifted_off_and_frozen_eV": 13.43, "binding_of_that_frozen_cluster_to_the_slab_eV": 16.81, "distance_to_its_periodic_image_ang": 5.9, "atoms_from_its_middle_ang": ["Mo 1.58 -1.07 -0.01", "Mo -1.58 -1.07 -0.01", "Mo 0.00 0.70 0.15", "Mo -2.98 0.72 -0.07", "Mo 2.98 0.73 -0.07"], "nearest_slab_atoms_ang": ["Ru 1.51 1.12 -1.96", "Ru -1.51 1.12 -1.96", "Ru 4.49 1.14 -1.96", "Ru -4.49 1.14 -1.96", "Al -3.13 -1.05 -2.10", "Al 3.13 -1.05 -2.10", "Al 0.00 -0.96 -2.17", "Ru -1.50 -3.00 -1.93", "Ru 1.50 -3.00 -1.93", "Al 3.00 3.27 -1.93", "Al -3.00 3.27 -1.93", "Al 0.00 3.18 -1.97"]}, "heaped": {"shape": "three-dimensional", "raised_atoms": 1, "distances_between_neighbours_ang": [2.43, 2.43, 2.43, 2.44, 2.64, 2.64, 2.95, 2.95], "each_atom's_nearest_in_the_slab_ang": ["Ru 2.49, Ru 2.51, Al 2.54", "Ru 3.87", "Ru 2.48, Ru 2.51, Al 2.55", "Ru 2.48, Ru 2.51, Al 2.55", "Ru 2.49, Ru 2.51, Al 2.54"], "heights_over_the_clean_slab's_highest_atom_but_H_ang": [1.91, 3.33, 1.91, 1.91, 1.91], "largest_move_of_a_slab_atom_but_H_ang": 0.27, "bader_charge_e": 0.16, "atoms'_Hirshfeld_moments_muB": [0.0, 0.0, 0.0, 0.0, 0.0], "moment_of_the_cell_muB": 0.0, "work_function_eV": 4.0, "binding_within_the_cluster_lifted_off_and_frozen_eV": 13.67, "binding_of_that_frozen_cluster_to_the_slab_eV": 16.14, "distance_to_its_periodic_image_ang": 6.5, "atoms_from_its_middle_ang": ["Mo 1.48 1.32 -0.28", "Mo 0.00 0.00 1.13", "Mo 1.48 -1.32 -0.28", "Mo -1.48 1.32 -0.28", "Mo -1.48 -1.32 -0.28"], "nearest_slab_atoms_ang": ["Ru 0.00 2.10 -2.12", "Ru 0.00 -2.10 -2.12", "Ru 2.97 2.11 -2.14", "Ru 2.97 -2.11 -2.14", "Ru -2.97 -2.11 -2.14", "Ru -2.98 2.11 -2.14", "Al 1.50 0.00 -2.46", "Al -1.51 0.00 -2.46"]}}, "lone_adatom": {"binding_against_the_free_atom_eV": {"PBEsol": 5.69, "r²SCAN+rVV10": 4.52, "RPBE": 4.25}, "in_PBEsol": {"each_atom's_nearest_in_the_slab_ang": ["Ru 2.26, Ru 2.26"], "heights_over_the_clean_slab's_highest_atom_but_H_ang": [1.61], "largest_move_of_a_slab_atom_but_H_ang": 0.13, "bader_charge_e": -0.16, "atoms'_Hirshfeld_moments_muB": [0.0], "moment_of_the_cell_muB": 0.0, "work_function_eV": 4.24}}, "free_atom's_unpaired_electrons": {"PBEsol": 6.0, "r²SCAN+rVV10": 6.0, "RPBE": 6.0}, "bulk_metal_cohesive_energy_eV": {"PBEsol": 7.12, "r²SCAN+rVV10": 5.99, "RPBE": 5.65}, "clean_slab_in_PBEsol": {"work_function_eV": 4.78}, "other_runs": "Those of the lone adatom, the clean slab and the other references are in this pair's record of two atoms, and each smaller cluster's in its own.", "notes_on_the_results": {"doubts": ["The program questioned the state or energy of the lone adatom in r²SCAN+rVV10 (unconfirmed_state) and the clean slab in r²SCAN+rVV10 (lower_energy_magnetic_state).", "The clean slab is magnetic in r²SCAN+rVV10, which may be an artefact, and the energies there include whatever of that magnetism the metal quenches."]}, "run_times": ["relaxations with a learned potential, and not DFT, 5 runs (69 atoms): 1 to 24 s each on one shared H100.", "search for a cluster's structures on the learned potential PET-MAD-S v1.6.0 (69 atoms): 329 s on 8 vCPUs (AMD EPYC).", "search for a cluster's structures on the learned potential PET-OMat-S v1.0.0 (69 atoms): 318 s on 8 vCPUs (Intel Xeon).", "PBEsol points of a first look at a cluster, in the DFT code, 12 runs (69 atoms): 77 to 181 s each on 8 vCPUs (AMD EPYC, Intel Xeon).", "PBEsol points of a first look at a cluster (first steps chosen on PET-MAD-S v1.6.0, corrected to them), in the DFT code, 4 runs (69 atoms): 103 to 261 s each on 8 vCPUs (AMD EPYC, Intel Xeon).", "PBEsol points of a first look at a cluster (first steps chosen on PET-OMat-S v1.0.0, corrected to them), in the DFT code, 4 runs (69 atoms): 96 to 183 s each on 8 vCPUs (AMD EPYC, Intel Xeon).", "PBEsol points that relax a cluster (first steps chosen on PET-MAD-S v1.6.0, corrected to them), in the DFT code (69 atoms): 46 s on 8 vCPUs (AMD EPYC).", "PBEsol points that relax a cluster, with the search for lower states (first steps chosen on PET-OMat-S v1.0.0, corrected to them), in the DFT code (69 atoms): 184 s on 16 vCPUs (AMD EPYC).", "PBEsol points that relax a cluster, with the search for lower states (first steps chosen on PET-MAD-S v1.6.0, corrected to them), in the DFT code (69 atoms): 239 s on 16 vCPUs (AMD EPYC).", "r²SCAN+rVV10 points that relax a cluster, with the search for lower states (first steps chosen on PET-OMat-S v1.0.0, corrected to them), in the DFT code (69 atoms): 725 s on 16 vCPUs (AMD EPYC).", "RPBE points that relax a cluster, with the search for lower states (first steps chosen on PET-OMat-S v1.0.0, corrected to them), in the DFT code (69 atoms): 416 s on 16 vCPUs (Intel Xeon).", "PBEsol single points of a cluster lifted off its slab, with the search for lower states, in the DFT code, 2 runs (5 atoms): 57 to 80 s each on 8 vCPUs (AMD EPYC, Intel Xeon).", "r²SCAN+rVV10 points that relax a cluster, with the search for lower states (first steps chosen on PET-MAD-S v1.6.0, corrected to them), in the DFT code (69 atoms): 777 s on 16 vCPUs (AMD EPYC).", "RPBE points that relax a cluster, with the search for lower states (first steps chosen on PET-MAD-S v1.6.0, corrected to them), in the DFT code (69 atoms): 231 s on 16 vCPUs (AMD EPYC)."]}